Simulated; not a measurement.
{"material": "Pna2₁ MgGeN₂(100) on C2/m HgCdO₂(100)", "family": "junctions of semiconductors and insulators", "design": {"substrate": "HgCdO2", "film": "MgGeN2", "fit": 1}, "method": "One abrupt interface between two stoichiometric slabs in vacuum, at 0 K, with the film strained to the substrate. Indices are on the axes of each space group's standard setting. Each crystal was relaxed beforehand in r²SCAN+rVV10 in VASP. The learned potential PET-MAD ranked its faces and endings, and with D3 chose the arrangement, and but for magnetic metals and some other magnets set the film's thinning and inner displacements and each slab's far face, which DFT holds as they are. r²SCAN+rVV10 in our DFT code (PAW, 480 eV, dipole correction) relaxed up to 6 Å on each side of the interface, and the same atoms of each slab alone, for up to three pairs of endings. The values are those of the pair with the highest work of separation less the cost of its two cuts, which is the potential's less what the bare slabs gain in DFT. Band edges are those of the unstrained bulk crystals in HSE06, plus any spin–orbit shift from r²SCAN in VASP, lined up by the atoms' potentials in each slab's middle, and followed to the interface along any field there.", "check_against_measurements": {"summary": "The valence offsets were compared with published measurements on 103 pairs, whatever face was measured, and the conduction offsets on 40, many of them derived from measured gaps. They were 0.91 and 0.93 eV off (root mean square). Half of the valence offsets were within 0.38 eV, but 19 missed by over 1 eV, and the worst by 3.9 eV. Sorted afterwards, those with a face that is said to be made neutral by a partly filled plane, or with a warning of a field, did no better than predicting no change, and those with a gap of over 6 eV were about 1.2 eV off. The work and the dipole are unchecked. About a fifth of the library was added after this comparison: most of its magnets, ordered alloys and semimetals, every crystal of over 24 atoms, and those with Pr, Nd or a noble gas.", "properties": {"valence offset": {"bar": "missed, with a mean error in a change of 0.92 eV, against a bar of 0.35 and 1.76 for predicting no change", "least_change_taken_as_resolved": "0.95 eV"}, "conduction offset": {"bar": "missed, with a mean error in a change of 0.70 eV, against a bar of 0.35 and 1.42 for predicting no change", "least_change_taken_as_resolved": "0.95 eV"}}}, "known_limit": "Our DFT code often warns that a k-mesh, which is shifted off Γ, lacks the crystal's symmetry. For 107 bulk crystals with that warning, the HSE06 gaps were within 0.1 eV of VASP's. Its effect on the slabs is untested.", "warnings": ["Nothing tests how far the two crystals would react in time, or whether this interface could be grown. Other faces, endings or oxygen contents can give very different values."], "caution": "Some of these results are doubtful; see the notes after them.", "substrate": {"formula": "HgCdO2", "space_group": "C2/m", "lattice_lengths_A": [6.019, 3.463, 6.466], "face": "(100)", "cells_in_the_ending": 1, "outer_planes_before_relaxing": "O, HgCd at 0.7 Å, O at 1.4 Å, O at 2.9 Å", "on_the_relaxed_bare_face": "each element's outermost atom lies at a depth of 0.0 Å for O, 0.5 Å for Hg and 0.6 Å for Cd", "hse06_gap_eV": 1.85, "r2scan_rvv10_gap_without_spin_orbit_coupling_eV": 0.79, "spin_orbit_coupling_included": true, "bare_ionisation_energy_eV": 6.46, "bare_electron_affinity_eV": 4.61}, "film": {"formula": "MgGeN2", "space_group": "Pna2_1", "lattice_lengths_A": [5.491, 6.593, 5.162], "face": "(100)", "cells_in_the_ending": 1, "outer_planes_before_relaxing": "MgGeN₂, MgGeN₂ at 1.0 Å, MgGeN₂ at 2.9 Å", "on_the_relaxed_bare_face": "each element's outermost atom lies at a depth of 0.0 Å for N, 0.1 Å for Mg and 0.5 Å for Ge", "note": "The lattice lengths are the unstrained crystal's, and the bare levels the strained film's.", "hse06_gap_eV": 4.17, "r2scan_rvv10_gap_without_spin_orbit_coupling_eV": 3.33, "spin_orbit_coupling_included": true, "bare_ionisation_energy_eV": 6.41, "bare_electron_affinity_eV": 2.24}, "fit": "2 cells of MgGeN₂(100) on 3 of HgCdO₂(100), with [010] along [001], in 67.2 Å² and 208 atoms; the film is strained by +0.6% and −1.9% in the plane and +0.7% along its normal", "values": {"valence_offset_eV": 0.39, "conduction_offset_eV": 2.7, "work_of_separation_J_per_m2": 1.25, "shortest_distance_across_A": 1.86, "interface_dipole_eV": 0.34, "alignment": "staggered (type II), with the lower conduction edge in HgCdO₂ and the higher valence edge in MgGeN₂"}, "standard_errors": {}, "definitions": {"valence_offset_eV": "The film's valence edge less the substrate's.", "conduction_offset_eV": "The film's conduction edge less the substrate's.", "work_of_separation_J_per_m2": "The energy to part the interface into two relaxed slabs, with the film still strained.", "shortest_distance_across_A": "The shortest distance between an atom of the substrate and one of the film.", "interface_dipole_eV": "How far joining raises the film's levels against the substrate's, from where a common vacuum level puts them."}, "search": ["the learned potential PET-MAD, with D3's dispersion, relaxed 32 placings, and has a work of separation of 1.28 J/m² for this one", "HgCdO₂ ends, before relaxing and in one cell of its face, in O, HgCd at 0.7 Å, O at 1.4 Å, O at 2.9 Å", "MgGeN₂ ends, before relaxing and in one cell of its face, in MgGeN₂, MgGeN₂ at 1.0 Å, MgGeN₂ at 2.9 Å"], "other_endings": [], "bonding": "shortest distance across 1.86 Å (Ge–O, the film's atom first); contacts within 1.17 times their covalent radii and 0.7 Å of both atoms' shortest: Ge–O 3.0 per nm² at 1.86–1.90 Å, N–Cd 3.0 per nm² at 2.25–2.34 Å, Mg–Cd 1.5 per nm² at 3.12 Å", "structure": {"cell_A": [[0.0, 6.466, 0.0], [-10.39, 0.0, 0.0], [0.0, 0.0, 56.0]], "symbols": "O Hg Cd O O Hg Cd O O Hg Cd O O Hg Cd O O Hg Cd O O Hg Cd O O Hg Cd O O Hg Cd O O Hg Cd O O Hg Cd O O Hg Cd O O Hg Cd O O Hg Cd O O Hg Cd O O Hg Cd O O Hg Cd O O Hg Cd O O Hg Cd O O Hg Cd O O Hg Cd O O Hg Cd O O Hg Cd O O Hg Cd O O Hg Cd O N Mg Ge N N Ge Mg N N Mg Ge N N Ge Mg N N Mg Ge N N Ge Mg N N Mg Ge N N Ge Mg N N Mg Ge N N Ge Mg N N Mg Ge N N Ge Mg N N Mg Ge N N Ge Mg N N Mg Ge N N Ge Mg N N Mg Ge N N Ge Mg N N Mg Ge N N Ge Mg N N Mg Ge N N Ge Mg N N Mg Ge N N Ge Mg N N Mg Ge N N Ge Mg N N Mg Ge N N Ge Mg N", "substrate_atoms": 96, "positions_from_the_learned_potential_A": [[-5.19, 3.6, 7.51], [-5.19, 5.49, 8.04], [-6.93, 2.37, 8.15], [-5.2, 0.92, 8.59], [-6.93, 2.71, 10.39], [-6.93, 4.57, 11.0], [-5.2, 1.33, 10.93], [-6.93, 6.44, 11.6], [-5.19, 1.89, 13.17], [-5.19, 3.76, 13.85], [-6.93, 0.53, 13.85], [-5.19, 5.63, 14.54], [-6.93, 1.14, 16.08], [-6.93, 3.01, 16.77], [-5.19, 6.24, 16.77], [-6.93, 4.88, 17.45], [-5.19, 0.39, 18.99], [-5.19, 2.26, 19.68], [-6.93, 5.49, 19.68], [-5.19, 4.12, 20.37], [-6.93, 6.1, 21.91], [-6.93, 1.5, 22.59], [-5.19, 4.74, 22.59], [-6.93, 3.37, 23.28], [-5.23, 5.32, 24.91], [-5.2, 0.66, 25.71], [-6.92, 3.92, 25.53], [-5.19, 2.5, 26.47], [-6.97, 4.44, 27.88], [-7.01, 6.34, 28.39], [-5.16, 3.23, 28.62], [-7.03, 1.63, 29.4], [-1.73, 3.6, 7.51], [-1.73, 5.49, 8.04], [-3.46, 2.37, 8.15], [-1.73, 0.92, 8.59], [-3.46, 2.71, 10.39], [-3.46, 4.57, 11.0], [-1.73, 1.33, 10.93], [-3.46, 6.44, 11.6], [-1.73, 1.89, 13.17], [-1.73, 3.76, 13.85], [-3.46, 0.53, 13.85], [-1.73, 5.63, 14.54], [-3.46, 1.14, 16.08], [-3.46, 3.01, 16.77], [-1.73, 6.24, 16.77], [-3.46, 4.88, 17.45], [-1.73, 0.39, 18.99], [-1.73, 2.26, 19.68], [-3.46, 5.49, 19.68], [-1.73, 4.12, 20.37], [-3.46, 6.1, 21.91], [-3.46, 1.5, 22.59], [-1.73, 4.74, 22.59], [-3.46, 3.37, 23.28], [-1.76, 5.22, 24.83], [-1.76, 0.63, 25.36], [-3.53, 3.89, 25.45], [-1.78, 2.52, 25.9], [-3.43, 4.32, 27.72], [-3.12, 6.08, 28.56], [-1.71, 2.97, 28.03], [-2.48, 1.28, 29.49], [-8.66, 3.6, 7.51], [-8.66, 5.49, 8.04], [-0.0, 2.37, 8.15], [-8.66, 0.92, 8.59], [-10.39, 2.71, 10.39], [-10.39, 4.57, 11.0], [-8.66, 1.33, 10.93], [-0.0, 6.44, 11.6], [-8.66, 1.89, 13.17], [-8.66, 3.76, 13.85], [0.0, 0.53, 13.85], [-8.66, 5.63, 14.54], [0.0, 1.14, 16.08], [0.0, 3.01, 16.77], [-8.66, 6.24, 16.77], [0.0, 4.88, 17.45], [-8.66, 0.39, 18.99], [-8.66, 2.26, 19.68], [0.0, 5.49, 19.68], [-8.66, 4.12, 20.37], [0.0, 6.1, 21.91], [0.0, 1.5, 22.59], [-8.66, 4.74, 22.59], [0.0, 3.37, 23.28], [-8.62, 5.37, 24.85], [-8.61, 0.77, 25.5], [-10.34, 3.94, 25.45], [-8.6, 2.62, 26.2], [-0.14, 4.58, 27.65], [-10.34, 0.01, 28.16], [-8.83, 3.4, 28.55], [-10.34, 1.92, 28.58], [-7.25, 2.27, 48.49], [-9.23, 2.35, 48.39], [-9.18, 5.62, 47.95], [-7.45, 5.68, 48.2], [-10.07, 0.65, 47.61], [-1.57, 0.83, 47.59], [-1.54, 3.91, 47.51], [-9.86, 4.05, 47.35], [-7.23, 0.81, 45.72], [-9.33, 0.74, 45.59], [-9.29, 3.93, 45.52], [-7.44, 3.84, 45.5], [-10.06, 2.45, 44.8], [-1.53, 2.31, 44.75], [-1.54, 5.57, 44.68], [-9.84, 5.45, 44.6], [-7.23, 2.22, 42.96], [-9.34, 2.34, 42.88], [-9.3, 5.56, 42.8], [-7.45, 5.67, 42.73], [-10.05, 0.6, 42.05], [-1.51, 0.72, 41.98], [-1.54, 3.94, 41.9], [-9.83, 4.06, 41.83], [-7.23, 0.82, 40.19], [-9.34, 0.7, 40.11], [-9.3, 3.95, 40.04], [-7.45, 3.84, 39.97], [-10.05, 2.44, 39.28], [-1.51, 2.33, 39.21], [-1.54, 5.57, 39.14], [-9.83, 5.45, 39.06], [-7.23, 2.22, 37.43], [-9.34, 2.34, 37.35], [-9.3, 5.56, 37.27], [-7.45, 5.67, 37.2], [-10.05, 0.6, 36.52], [-1.51, 0.72, 36.45], [-1.54, 3.94, 36.37], [-9.83, 4.06, 36.3], [-7.25, 0.84, 34.69], [-9.35, 0.69, 34.56], [-9.31, 3.96, 34.5], [-7.45, 3.88, 34.46], [-10.05, 2.44, 33.77], [-1.51, 2.34, 33.73], [-1.58, 5.58, 33.58], [-9.86, 5.44, 33.52], [-7.32, 2.25, 32.04], [-9.37, 2.26, 31.77], [-9.35, 5.53, 31.69], [-7.5, 5.77, 31.62], [-10.19, 0.54, 31.05], [-1.59, 0.74, 31.03], [-1.3, 3.92, 30.96], [-9.65, 3.99, 30.74], [-2.05, 2.27, 48.49], [-4.04, 2.35, 48.39], [-3.98, 5.62, 47.95], [-2.26, 5.68, 48.2], [-4.87, 0.65, 47.61], [-6.76, 0.83, 47.59], [-6.73, 3.91, 47.51], [-4.66, 4.05, 47.35], [-2.03, 0.81, 45.72], [-4.14, 0.74, 45.59], [-4.09, 3.93, 45.52], [-2.25, 3.84, 45.5], [-4.86, 2.45, 44.8], [-6.72, 2.31, 44.75], [-6.74, 5.57, 44.68], [-4.64, 5.45, 44.6], [-2.04, 2.22, 42.96], [-4.14, 2.34, 42.88], [-4.11, 5.56, 42.8], [-2.26, 5.67, 42.73], [-4.86, 0.6, 42.05], [-6.71, 0.72, 41.98], [-6.74, 3.94, 41.9], [-4.64, 4.06, 41.83], [-2.04, 0.82, 40.19], [-4.14, 0.7, 40.11], [-4.11, 3.95, 40.04], [-2.26, 3.84, 39.97], [-4.86, 2.44, 39.28], [-6.71, 2.33, 39.21], [-6.74, 5.57, 39.14], [-4.64, 5.45, 39.06], [-2.04, 2.22, 37.43], [-4.14, 2.34, 37.35], [-4.11, 5.56, 37.27], [-2.26, 5.67, 37.2], [-4.86, 0.6, 36.52], [-6.71, 0.72, 36.45], [-6.74, 3.94, 36.37], [-4.64, 4.06, 36.3], [-2.06, 0.83, 34.67], [-4.15, 0.69, 34.55], [-4.12, 3.95, 34.49], [-2.26, 3.85, 34.46], [-4.85, 2.44, 33.76], [-6.7, 2.36, 33.75], [-6.75, 5.6, 33.59], [-4.65, 5.43, 33.5], [-2.06, 2.26, 31.96], [-4.14, 2.35, 31.74], [-4.24, 5.45, 31.63], [-2.34, 5.59, 31.56], [-4.89, 0.59, 31.04], [-6.66, 0.85, 31.09], [-6.92, 3.94, 30.96], [-4.88, 3.97, 30.74]], "relaxed_positions_A": [[-5.19, 3.6, 7.51], [-5.19, 5.49, 8.04], [-6.93, 2.37, 8.15], [-5.2, 0.92, 8.59], [-6.93, 2.71, 10.39], [-6.93, 4.57, 11.0], [-5.2, 1.33, 10.93], [-6.93, 6.44, 11.6], [-5.19, 1.89, 13.17], [-5.19, 3.76, 13.85], [-6.93, 0.53, 13.85], [-5.19, 5.63, 14.54], [-6.93, 1.14, 16.08], [-6.93, 3.01, 16.77], [-5.19, 6.24, 16.77], [-6.93, 4.88, 17.45], [-5.19, 0.39, 18.99], [-5.19, 2.26, 19.68], [-6.93, 5.49, 19.68], [-5.19, 4.12, 20.37], [-6.93, 6.1, 21.91], [-6.93, 1.5, 22.59], [-5.19, 4.74, 22.59], [-6.93, 3.37, 23.28], [-5.22, 5.32, 24.89], [-5.19, 0.66, 25.7], [-6.91, 3.92, 25.54], [-5.18, 2.49, 26.47], [-6.97, 4.45, 27.84], [-7.01, 6.36, 28.37], [-5.16, 3.23, 28.64], [-7.02, 1.65, 29.38], [-1.73, 3.6, 7.51], [-1.73, 5.49, 8.04], [-3.46, 2.37, 8.15], [-1.73, 0.92, 8.59], [-3.46, 2.71, 10.39], [-3.46, 4.57, 11.0], [-1.73, 1.33, 10.93], [-3.46, 6.44, 11.6], [-1.73, 1.89, 13.17], [-1.73, 3.76, 13.85], [-3.46, 0.53, 13.85], [-1.73, 5.63, 14.54], [-3.46, 1.14, 16.08], [-3.46, 3.01, 16.77], [-1.73, 6.24, 16.77], [-3.46, 4.88, 17.45], [-1.73, 0.39, 18.99], [-1.73, 2.26, 19.68], [-3.46, 5.49, 19.68], [-1.73, 4.12, 20.37], [-3.46, 6.1, 21.91], [-3.46, 1.5, 22.59], [-1.73, 4.74, 22.59], [-3.46, 3.37, 23.28], [-1.76, 5.21, 24.81], [-1.76, 0.62, 25.37], [-3.53, 3.89, 25.46], [-1.79, 2.51, 25.9], [-3.44, 4.34, 27.71], [-3.13, 6.1, 28.58], [-1.71, 3.0, 28.04], [-2.44, 1.31, 29.47], [-8.66, 3.6, 7.51], [-8.66, 5.49, 8.04], [-0.0, 2.37, 8.15], [-8.66, 0.92, 8.59], [-10.39, 2.71, 10.39], [-10.39, 4.57, 11.0], [-8.66, 1.33, 10.93], [-0.0, 6.44, 11.6], [-8.66, 1.89, 13.17], [-8.66, 3.76, 13.85], [0.0, 0.53, 13.85], [-8.66, 5.63, 14.54], [0.0, 1.14, 16.08], [0.0, 3.01, 16.77], [-8.66, 6.24, 16.77], [0.0, 4.88, 17.45], [-8.66, 0.39, 18.99], [-8.66, 2.26, 19.68], [0.0, 5.49, 19.68], [-8.66, 4.12, 20.37], [0.0, 6.1, 21.91], [0.0, 1.5, 22.59], [-8.66, 4.74, 22.59], [0.0, 3.37, 23.28], [-8.62, 5.36, 24.83], [-8.61, 0.76, 25.48], [-10.33, 3.92, 25.47], [-8.58, 2.62, 26.15], [-0.14, 4.59, 27.62], [-10.34, 0.03, 28.14], [-8.83, 3.45, 28.63], [-10.3, 1.95, 28.48], [-7.26, 2.29, 48.49], [-9.25, 2.37, 48.4], [-9.19, 5.63, 47.95], [-7.47, 5.69, 48.2], [-10.08, 0.67, 47.61], [-1.58, 0.85, 47.59], [-1.55, 3.93, 47.51], [-9.87, 4.07, 47.36], [-7.24, 0.83, 45.72], [-9.35, 0.76, 45.59], [-9.3, 3.95, 45.53], [-7.46, 3.85, 45.5], [-10.07, 2.47, 44.8], [-1.54, 2.33, 44.75], [-1.56, 5.59, 44.68], [-9.85, 5.47, 44.6], [-7.25, 2.24, 42.96], [-9.35, 2.36, 42.88], [-9.32, 5.58, 42.8], [-7.47, 5.69, 42.73], [-10.07, 0.62, 42.05], [-1.53, 0.74, 41.98], [-1.56, 3.96, 41.91], [-9.85, 4.08, 41.83], [-7.25, 0.84, 40.19], [-9.35, 0.72, 40.12], [-9.32, 3.97, 40.04], [-7.47, 3.86, 39.97], [-10.07, 2.46, 39.29], [-1.53, 2.34, 39.22], [-1.56, 5.59, 39.14], [-9.85, 5.47, 39.06], [-7.25, 2.24, 37.43], [-9.35, 2.36, 37.35], [-9.32, 5.58, 37.27], [-7.47, 5.69, 37.2], [-10.07, 0.62, 36.52], [-1.53, 0.74, 36.45], [-1.56, 3.96, 36.38], [-9.85, 4.08, 36.3], [-7.27, 0.86, 34.68], [-9.36, 0.71, 34.57], [-9.32, 3.98, 34.5], [-7.46, 3.9, 34.45], [-10.06, 2.46, 33.76], [-1.52, 2.36, 33.74], [-1.59, 5.6, 33.58], [-9.87, 5.46, 33.51], [-7.32, 2.26, 32.03], [-9.37, 2.28, 31.78], [-9.35, 5.56, 31.67], [-7.49, 5.79, 31.6], [-10.17, 0.58, 31.0], [-1.58, 0.76, 31.03], [-1.31, 3.93, 30.99], [-9.67, 4.01, 30.75], [-2.07, 2.29, 48.49], [-4.05, 2.37, 48.4], [-4.0, 5.63, 47.95], [-2.27, 5.69, 48.2], [-4.89, 0.67, 47.61], [-6.78, 0.85, 47.59], [-6.75, 3.93, 47.51], [-4.68, 4.07, 47.36], [-2.05, 0.83, 45.72], [-4.15, 0.76, 45.59], [-4.11, 3.95, 45.53], [-2.27, 3.85, 45.5], [-4.88, 2.47, 44.8], [-6.74, 2.33, 44.75], [-6.75, 5.59, 44.68], [-4.66, 5.47, 44.6], [-2.06, 2.24, 42.96], [-4.16, 2.36, 42.88], [-4.12, 5.58, 42.8], [-2.27, 5.69, 42.73], [-4.87, 0.62, 42.05], [-6.72, 0.74, 41.98], [-6.75, 3.96, 41.91], [-4.65, 4.08, 41.83], [-2.05, 0.84, 40.19], [-4.16, 0.72, 40.12], [-4.12, 3.97, 40.04], [-2.27, 3.86, 39.97], [-4.87, 2.46, 39.29], [-6.72, 2.34, 39.22], [-6.75, 5.59, 39.14], [-4.65, 5.47, 39.06], [-2.06, 2.24, 37.43], [-4.16, 2.36, 37.35], [-4.12, 5.58, 37.27], [-2.27, 5.69, 37.2], [-4.87, 0.62, 36.52], [-6.72, 0.74, 36.45], [-6.75, 3.96, 36.38], [-4.65, 4.08, 36.3], [-2.07, 0.84, 34.66], [-4.17, 0.7, 34.56], [-4.13, 3.97, 34.5], [-2.26, 3.88, 34.45], [-4.85, 2.45, 33.75], [-6.71, 2.37, 33.76], [-6.76, 5.62, 33.6], [-4.66, 5.45, 33.49], [-2.07, 2.28, 31.96], [-4.14, 2.35, 31.74], [-4.23, 5.47, 31.63], [-2.33, 5.62, 31.55], [-4.88, 0.6, 30.98], [-6.66, 0.87, 31.07], [-6.88, 3.96, 31.0], [-4.86, 3.98, 30.74]], "largest_force_eV_per_A": 0.018}, "notes_on_the_results": {"warnings": ["The joined cell has rearranged, moving an atom of O in HgCdO₂ by 1.2 Å, and another search could end elsewhere."]}, "run_times": ["structure search with the learned potential PET-MAD and D3 (208 atoms): 353 s on 16 vCPUs (Intel Xeon).", "r²SCAN+rVV10 potentials and edges of a bulk crystal in our DFT code, 2 runs (4 to 16 atoms): 4 to 9 s each on 16 vCPUs (AMD EPYC).", "HSE06 band edges of a bulk crystal in our DFT code, 2 runs (4 to 16 atoms): 6 to 14 s each on 16 vCPUs (AMD EPYC).", "r²SCAN+rVV10 relaxation of a slab in our DFT code, 3 runs (96 to 208 atoms): 79 to 2,430 s each on 16 vCPUs (Intel Xeon).", "r²SCAN+rVV10 single point of a slab in our DFT code, 3 runs (96 to 208 atoms): 80 to 349 s each on 16 vCPUs (Intel Xeon)."]}